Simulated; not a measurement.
{"material": "amorphous Si₇₄Al₁₈La₈ oxide", "family": "silicate, aluminate and oxynitride glasses", "design": {"Al": 18, "Mg": 0, "Sr": 0, "La": 8, "Y": 0, "Sc": 0, "Ta": 0, "Ti": 0, "nitrogen": 0}, "nominal_atomic_percent": {"Si": 25.78, "Al": 6.27, "La": 2.79, "O": 65.16}, "method": "One small cell of this glass, which a learned potential quenched from the melt. r²SCAN in the DFT code relaxed the atoms without spin, in a cell whose volume the potential had set, and HSE06 was run on the result. A gap lies between a cell's highest filled and lowest empty levels at Γ, so tail and defect states count. The formation energy is from the elements' crystals and O₂ and N₂ molecules, with no correction. The quench is many orders of magnitude faster than any real melt's, and the glass has no hydrogen or pores, so a deposited film may be denser or lighter. This composition may crystallise or unmix when it is really melted.", "check_against_measurements": "None of these values has been checked against measurements.", "atoms_in_the_cell": {"Al": 5, "La": 3, "O": 52, "Si": 20}, "shows_crystalline_order": false, "formation_energy_ev_per_atom": -3.018, "r2scan_gap_ev": 4.445, "hse06_gap_ev": 5.778, "relaxation": {"converged": true, "steps": 7, "energy_change_ev": -0.103, "largest_force_left_ev_per_angstrom": 0.05}, "structure_from_the_learned_potential": {"cubic_cell_side_angstrom": 10.624, "positions_angstrom": {"Al": [[8.386, 8.06, 0.078], [6.009, 1.029, 9.885], [3.054, 9.651, 6.293], [8.662, 9.252, 7.68], [1.145, 3.496, 10.595]], "La": [[8.763, 3.803, 9.102], [9.284, 0.685, 0.004], [0.958, 3.889, 5.885]], "O": [[9.611, 1.83, 2.586], [5.505, 10.081, 9.275], [3.089, 3.814, 10.292], [4.823, 5.664, 4.027], [6.214, 2.054, 3.542], [5.16, 3.276, 1.384], [7.366, 6.241, 4.262], [1.829, 8.493, 6.695], [0.295, 2.117, 9.961], [9.69, 2.865, 7.103], [5.616, 6.228, 6.458], [1.135, 7.439, 9.087], [4.924, 4.75, 8.539], [3.917, 1.295, 2.686], [2.266, 5.135, 4.678], [4.87, 2.185, 9.264], [0.494, 4.845, 9.645], [4.867, 5.707, 0.408], [3.751, 8.021, 0.659], [9.196, 4.543, 3.124], [7.755, 1.735, 5.623], [3.109, 6.319, 7.605], [5.156, 7.384, 8.923], [1.591, 6.439, 0.736], [7.624, 1.595, 9.44], [2.912, 7.115, 2.972], [0.639, 6.074, 7.031], [6.999, 8.915, 7.39], [3.131, 10.189, 4.614], [8.703, 3.381, 0.755], [6.65, 7.709, 0.382], [6.036, 0.905, 1.044], [10.091, 9.934, 3.55], [2.989, 0.575, 7.116], [0.605, 3.699, 1.619], [2.808, 2.163, 5.028], [6.481, 4.021, 5.316], [9.482, 8.009, 6.782], [10.342, 1.515, 5.088], [1.106, 8.647, 1.901], [9.679, 7.251, 3.199], [9.564, 6.741, 10.58], [8.683, 5.658, 7.802], [9.652, 5.668, 5.322], [4.467, 8.927, 6.968], [9.113, 9.064, 1.372], [5.175, 1.907, 6.069], [3.155, 3.152, 7.477], [8.758, 9.231, 9.443], [9.269, 0.185, 7.176], [3.178, 4.666, 2.23], [1.414, 1.018, 3.139]], "Si": [[6.402, 2.422, 5.108], [10.189, 8.656, 2.519], [9.208, 1.52, 6.323], [10.5, 0.875, 3.592], [2.865, 0.939, 3.853], [5.586, 9.042, 8.076], [5.364, 1.838, 2.156], [0.464, 6.402, 10.171], [4.107, 4.399, 0.972], [9.633, 6.439, 6.802], [5.129, 7.286, 0.071], [6.075, 5.564, 5.021], [9.686, 3.434, 2.011], [3.266, 5.638, 3.55], [4.028, 3.436, 8.867], [1.717, 7.19, 7.585], [2.365, 7.62, 1.546], [4.699, 6.174, 7.783], [3.604, 1.877, 6.467], [8.936, 5.963, 3.888]]}}, "structure_relaxed_by_dft": {"cubic_cell_side_angstrom": 10.624, "positions_angstrom": {"Al": [[8.403, 8.054, 0.062], [6.019, 1.002, 9.899], [3.051, 9.642, 6.311], [8.659, 9.228, 7.658], [1.121, 3.496, 10.596]], "La": [[8.735, 3.791, 9.106], [9.342, 0.657, 10.581], [0.938, 3.882, 5.854]], "O": [[9.622, 1.845, 2.581], [5.496, 10.074, 9.255], [3.111, 3.808, 10.296], [4.826, 5.653, 4.019], [6.224, 2.077, 3.542], [5.176, 3.281, 1.393], [7.366, 6.25, 4.259], [1.797, 8.51, 6.707], [0.295, 2.138, 9.925], [9.703, 2.852, 7.102], [5.607, 6.235, 6.45], [1.096, 7.441, 9.073], [4.914, 4.765, 8.508], [3.912, 1.333, 2.728], [2.272, 5.132, 4.661], [4.924, 2.212, 9.241], [0.489, 4.845, 9.646], [4.873, 5.714, 0.418], [3.758, 8.025, 0.662], [9.2, 4.562, 3.107], [7.746, 1.746, 5.643], [3.095, 6.348, 7.603], [5.154, 7.386, 8.925], [1.595, 6.445, 0.728], [7.638, 1.552, 9.458], [2.917, 7.114, 2.97], [0.636, 6.053, 7.023], [6.993, 8.869, 7.385], [3.104, 10.208, 4.639], [8.708, 3.396, 0.751], [6.65, 7.709, 0.368], [5.998, 0.894, 1.057], [10.107, 9.951, 3.529], [3.052, 0.552, 7.169], [0.612, 3.705, 1.626], [2.785, 2.168, 5.083], [6.484, 4.033, 5.323], [9.497, 7.998, 6.75], [10.322, 1.509, 5.089], [1.116, 8.643, 1.906], [9.683, 7.256, 3.211], [9.569, 6.726, 10.59], [8.688, 5.658, 7.811], [9.634, 5.647, 5.327], [4.455, 8.873, 6.967], [9.129, 9.048, 1.36], [5.169, 1.914, 6.067], [3.143, 3.134, 7.505], [8.782, 9.202, 9.419], [9.245, 0.175, 7.17], [3.181, 4.659, 2.23], [1.409, 1.073, 3.161]], "Si": [[6.397, 2.431, 5.114], [10.186, 8.661, 2.517], [9.199, 1.516, 6.337], [10.493, 0.895, 3.592], [2.851, 0.963, 3.886], [5.587, 9.038, 8.057], [5.361, 1.84, 2.173], [0.462, 6.396, 10.167], [4.121, 4.399, 0.976], [9.629, 6.43, 6.8], [5.132, 7.293, 0.065], [6.082, 5.569, 5.02], [9.688, 3.444, 1.998], [3.273, 5.637, 3.54], [4.04, 3.441, 8.865], [1.689, 7.199, 7.576], [2.368, 7.617, 1.54], [4.682, 6.206, 7.772], [3.608, 1.861, 6.5], [8.94, 5.966, 3.893]]}}, "run_times": ["a learned potential's quench at 7 K/ps in LAMMPS, 4 melts to a run, 4 runs (399 atoms): 3,759 to 4,385 s each on 4 vCPUs (AMD EPYC).", "a learned potential's quench of 6 small cells in LAMMPS (80 atoms): 222 s on 4 vCPUs (AMD EPYC).", "r²SCAN relaxation, 6 runs (78 to 80 atoms): 24 to 81 s each on 16 vCPUs (AMD EPYC, Intel Xeon).", "r²SCAN single point, 6 runs (78 to 80 atoms): 5 to 9 s each on 16 vCPUs (AMD EPYC, Intel Xeon).", "HSE06 single point, 6 runs (78 to 80 atoms): 10 to 30 s each on 16 vCPUs (AMD EPYC, Intel Xeon)."]}